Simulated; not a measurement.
{"material": "P2₁/c MoO₂(10-1) on F-43m BN(110)", "family": "metals on semiconductors and insulators", "design": {"substrate": "BN F-43m", "film": "MoO2", "fit": 1}, "method": "One abrupt interface between two stoichiometric slabs in vacuum, at 0 K, with the film strained to the substrate. Indices are on the axes of each space group's standard setting. Each crystal was relaxed beforehand in r²SCAN+rVV10 in VASP. The learned potential PET-MAD ranked its faces and endings, and with D3 chose the arrangement, and but for magnetic metals and some other magnets set the film's thinning and inner displacements and each slab's far face, which DFT holds as they are. r²SCAN+rVV10 in our DFT code (PAW, 480 eV, dipole correction) relaxed up to 6 Å on each side of the interface, and the same atoms of each slab alone, for up to three pairs of endings. The values are those of the pair with the highest work of separation less the cost of its two cuts, which is the potential's less what the bare slabs gain in DFT. Band edges are those of the unstrained bulk crystals in HSE06, plus any spin–orbit shift from r²SCAN in VASP, lined up by the atoms' potentials in each slab's middle, and followed to the interface along any field there.", "check_against_measurements": {"summary": "The barriers were compared with published measurements on 249 pairs, whatever face was measured and with a pair's two barriers related by its measured gap, and were 0.45 eV off for electrons and 0.53 for holes (root mean square), with the largest misses on wide gaps. Their differences between two substrates under one metal beat predicting none, though for electrons only narrowly without the gaps of over 5 eV, but those between two metals on one substrate didn't: they were 0.44 eV off against 0.38, though 70% of those measured at 0.2 eV or more had the right sign. The works were compared with those of 62 pairs, mostly from liquid drops on ceramics or glass and then raised by 28% (the median by which the solid metals' calculated surface energies exceed their liquids' measured surface tensions), and were 0.76 J/m² too high on average, most of all on nitrides, SiC and diamond, and their differences were worse than predicting none (1.04 against 0.54 J/m²). The dipole is unchecked. Where two metals' barriers were calculated to differ by 0.65 eV or more, the measured difference was typically a third of that, so a ranking of metals is the calculation's, and may not hold in real contacts. The 25 electron barriers that were calculated at 0.6 eV or less, with 1.5 eV or more for holes, were 0.5 eV too low on average. About a fifth of the library was added after this comparison: most of its magnets, ordered alloys and semimetals, every crystal of over 24 atoms, and those with Pr, Nd or a noble gas. Eleven electron barriers with those metals, seven of them Cr's, were then 0.77 eV off, or 0.43 without Cr on BN, which was 2.2 eV too low. Three more were stopped unfinished.", "properties": {"electron barrier": {"bar": "missed, with an error in a change of substrate of 0.63 eV, against a bar of 0.40 and 1.31 for predicting no change", "least_change_taken_as_resolved": "0.65 eV"}, "hole barrier": {"bar": "missed, with an error in a change of substrate of 0.80 eV, against a bar of 0.40 and 1.71 for predicting no change", "least_change_taken_as_resolved": "0.8 eV"}}, "failed": {"a barrier's change between two metals on one substrate": "an error of 0.44 eV, against a bar of 0.40 and 0.38 for predicting no change", "work of separation": "an error in a change of 1.04 J/m², against a bar of 0.45 and 0.54 for predicting no change"}}, "known_limit": "Against measurements of liquid metals on crystals with a gap, this method's works of separation did worse than predicting no change. They are those of ideal, clean faces, and can be many times the measured ones, above all on diamond, SiC and nitrides. Our DFT code often warns that a k-mesh, which is shifted off Γ, lacks the crystal's symmetry. For 107 bulk crystals with that warning, the HSE06 gaps were within 0.1 eV of VASP's. Its effect on the slabs is untested.", "warnings": ["MoO₂ is taken to have no magnetic order, and so has no spin here, whether or not r²SCAN would give it a moment.", "Nothing tests how far the two crystals would react in time, or whether this interface could be grown. Other faces, endings or oxygen contents can give very different values."], "substrate": {"formula": "BN", "space_group": "F-43m", "lattice_lengths_A": [3.611, 3.611, 3.611], "face": "(110)", "cells_in_the_ending": 1, "outer_planes_before_relaxing": "BN, BN at 1.3 Å, BN at 2.6 Å", "on_the_relaxed_bare_face": "each element's outermost atom lies at a depth of 0.0 Å for N and 0.2 Å for B", "hse06_gap_eV": 5.79, "r2scan_rvv10_gap_without_spin_orbit_coupling_eV": 4.96, "spin_orbit_coupling_included": false, "bare_ionisation_energy_eV": 7.95, "bare_electron_affinity_eV": 2.16}, "film": {"formula": "MoO2", "space_group": "P2_1/c", "lattice_lengths_A": [5.534, 4.865, 5.636], "face": "(10-1)", "cells_in_the_ending": 1, "outer_planes_before_relaxing": "O₂, Mo₂ at 1.1 Å, O₂ at 2.2 Å, O₂ at 2.5 Å (the cut goes through a plane of O₃, and leaves it partly filled, with O₂)", "on_the_relaxed_bare_face": "each element's outermost atom lies at a depth of 0.0 Å for O and 1.3 Å for Mo", "note": "The lattice lengths are the unstrained crystal's, and the bare levels the strained film's.", "bare_work_function_eV": 6.25}, "fit": "2 cells of MoO₂(10-1) on 6 of BN(110), with [010] along [1-10], in 55.3 Å² and 192 atoms; the film is strained by +5.0% and −2.7% in the plane and −2.1% along its normal", "values": {"electron_barrier_eV": 4.22, "hole_barrier_eV": 1.57, "work_of_separation_J_per_m2": 0.57, "shortest_distance_across_A": 1.46, "interface_dipole_eV": -0.13}, "standard_errors": {}, "definitions": {"electron_barrier_eV": "The substrate's conduction edge less the Fermi level.", "hole_barrier_eV": "The Fermi level less the substrate's valence edge.", "work_of_separation_J_per_m2": "The energy to part the interface into two relaxed slabs, with the film still strained.", "shortest_distance_across_A": "The shortest distance between an atom of the substrate and one of the film.", "interface_dipole_eV": "How far joining raises the film's levels against the substrate's, from where a common vacuum level puts them."}, "search": ["the learned potential PET-MAD, with D3's dispersion, relaxed 32 placings, and has a work of separation of 0.42 J/m² for this one", "BN ends, before relaxing and in one cell of its face, in BN, BN at 1.3 Å, BN at 2.6 Å", "MoO₂ ends, before relaxing and in one cell of its face, in O₂, Mo₂ at 1.1 Å, O₂ at 2.2 Å, O₂ at 2.5 Å (the cut goes through a plane of O₃, and leaves it partly filled, with O₂)"], "other_endings": [], "bonding": "shortest distance across 1.46 Å (O–B, the film's atom first); contacts within 1.17 times their covalent radii and 0.7 Å of both atoms' shortest: O–B 5.4 per nm² at 1.46–1.51 Å, Mo–N 5.4 per nm² at 2.18–2.24 Å, Mo–B 1.8 per nm² at 2.75 Å", "structure": {"cell_A": [[5.106, 0.0, 0.0], [0.0, 10.832, 0.0], [0.0, 0.0, 40.32]], "symbols": "B N B N B N B N B N B N B N B N B N B N B N B N B N B N B N B N B N B N B N B N B N B N B N B N B N B N B N B N B N B N B N B N B N B N B N B N B N B N B N B N B N B N B N B N B N B N B N B N B N B N B N B N B N B N B N B N B N B N B N B N B N B N B N B N B N B N O O Mo Mo O O O O Mo Mo O O O O Mo Mo O O O O Mo Mo O O O O Mo Mo O O O O Mo Mo O O O O Mo Mo O O O O Mo Mo O O O O Mo Mo O O O O Mo Mo O O", "substrate_atoms": 132, "positions_from_the_learned_potential_A": [[5.11, 3.42, 7.45], [1.28, 2.76, 7.23], [1.28, 1.8, 8.45], [5.11, 0.92, 8.47], [0.0, 10.83, 9.79], [1.28, 2.71, 9.78], [1.28, 1.81, 11.05], [0.0, 0.9, 11.05], [0.0, 3.61, 12.32], [1.28, 2.71, 12.32], [1.28, 1.81, 13.6], [0.0, 0.9, 13.6], [0.0, 0.0, 14.88], [1.28, 2.71, 14.88], [1.28, 1.81, 16.15], [0.0, 0.9, 16.15], [5.11, 10.83, 17.43], [1.28, 2.71, 17.41], [1.28, 1.8, 18.7], [0.0, 0.95, 18.67], [5.06, 0.07, 19.95], [1.31, 2.73, 19.97], [5.11, 7.03, 7.45], [1.28, 6.38, 7.23], [1.28, 5.41, 8.45], [5.11, 4.53, 8.47], [0.0, 3.61, 9.79], [1.28, 6.32, 9.78], [1.28, 5.42, 11.05], [0.0, 4.51, 11.05], [0.0, 7.22, 12.32], [1.28, 6.32, 12.32], [1.28, 5.42, 13.6], [0.0, 4.51, 13.6], [0.0, 3.61, 14.88], [1.28, 6.32, 14.88], [1.28, 5.42, 16.15], [0.0, 4.51, 16.15], [5.11, 3.61, 17.41], [1.28, 6.32, 17.44], [1.27, 5.36, 18.7], [0.0, 4.51, 18.69], [5.08, 3.56, 19.97], [1.3, 6.23, 19.99], [5.11, 10.64, 7.45], [1.28, 9.99, 7.23], [1.28, 9.02, 8.45], [5.11, 8.14, 8.47], [0.0, 7.22, 9.79], [1.28, 9.93, 9.78], [1.28, 9.03, 11.05], [0.0, 8.12, 11.05], [0.0, 10.83, 12.32], [1.28, 9.93, 12.32], [1.28, 9.03, 13.6], [0.0, 8.12, 13.6], [0.0, 7.22, 14.88], [1.28, 9.93, 14.88], [1.28, 9.03, 16.15], [0.0, 8.12, 16.15], [5.11, 7.23, 17.46], [1.27, 9.92, 17.45], [1.26, 9.03, 18.82], [0.0, 8.12, 18.82], [5.05, 7.0, 20.04], [1.31, 10.11, 20.0], [2.55, 3.42, 7.45], [3.83, 2.76, 7.23], [3.83, 1.8, 8.45], [2.55, 0.92, 8.47], [2.55, 10.83, 9.79], [3.83, 2.71, 9.78], [3.83, 1.81, 11.05], [2.55, 0.9, 11.05], [2.55, 3.61, 12.32], [3.83, 2.71, 12.32], [3.83, 1.81, 13.6], [2.55, 0.9, 13.6], [2.55, 0.0, 14.88], [3.83, 2.71, 14.88], [3.83, 1.81, 16.15], [2.55, 0.9, 16.15], [2.56, 10.82, 17.4], [3.83, 2.72, 17.38], [3.84, 1.83, 18.68], [2.57, 0.94, 18.66], [2.59, 10.71, 19.71], [3.82, 2.76, 19.87], [2.55, 7.03, 7.45], [3.83, 6.38, 7.23], [3.83, 5.41, 8.45], [2.55, 4.53, 8.47], [2.55, 3.61, 9.79], [3.83, 6.32, 9.78], [3.83, 5.42, 11.05], [2.55, 4.51, 11.05], [2.55, 7.22, 12.32], [3.83, 6.32, 12.32], [3.83, 5.42, 13.6], [2.55, 4.51, 13.6], [2.55, 3.61, 14.88], [3.83, 6.32, 14.88], [3.83, 5.42, 16.15], [2.55, 4.51, 16.15], [2.55, 3.59, 17.38], [3.83, 6.32, 17.41], [3.82, 5.37, 18.68], [2.54, 4.49, 18.66], [2.58, 3.4, 19.69], [3.78, 6.25, 19.87], [2.55, 10.64, 7.45], [3.83, 9.99, 7.23], [3.83, 9.02, 8.45], [2.55, 8.14, 8.47], [2.55, 7.22, 9.79], [3.83, 9.93, 9.78], [3.83, 9.03, 11.05], [2.55, 8.12, 11.05], [2.55, 10.83, 12.32], [3.83, 9.93, 12.32], [3.83, 9.03, 13.6], [2.55, 8.12, 13.6], [2.55, 7.22, 14.88], [3.83, 9.93, 14.88], [3.83, 9.03, 16.15], [2.55, 8.12, 16.15], [2.55, 7.23, 17.42], [3.83, 9.91, 17.42], [3.85, 9.03, 18.8], [2.54, 8.13, 18.78], [2.56, 6.96, 19.73], [3.83, 10.04, 19.91], [1.25, 6.5, 33.09], [1.49, 3.87, 32.92], [1.15, 7.82, 31.72], [1.19, 5.26, 31.64], [0.02, 3.82, 30.86], [5.05, 6.55, 30.79], [2.6, 7.89, 30.58], [2.64, 5.23, 30.47], [3.69, 3.72, 29.4], [3.63, 6.7, 29.31], [4.68, 5.2, 28.41], [4.79, 7.95, 28.29], [2.21, 3.86, 28.17], [2.13, 6.62, 28.06], [1.09, 5.1, 27.09], [1.16, 2.67, 26.96], [0.09, 6.54, 26.1], [5.1, 3.9, 25.9], [2.52, 5.18, 25.71], [2.64, 8.01, 25.6], [3.71, 6.41, 24.78], [3.67, 4.01, 24.52], [4.79, 7.9, 24.02], [4.89, 5.32, 23.58], [2.41, 6.6, 23.29], [2.2, 3.98, 22.93], [1.04, 7.96, 22.78], [1.1, 5.58, 22.18], [0.04, 4.11, 21.3], [4.97, 7.11, 21.52], [1.25, 1.09, 33.09], [1.49, 9.28, 32.92], [1.15, 2.4, 31.72], [1.19, 10.67, 31.64], [0.02, 9.24, 30.86], [5.05, 1.14, 30.79], [2.6, 2.47, 30.58], [2.64, 10.65, 30.47], [3.69, 9.14, 29.4], [3.63, 1.28, 29.31], [4.68, 10.61, 28.41], [4.79, 2.53, 28.29], [2.21, 9.27, 28.17], [2.13, 1.2, 28.06], [1.09, 10.52, 27.09], [1.16, 8.09, 26.96], [0.08, 1.19, 26.08], [5.07, 9.36, 26.0], [2.53, 10.7, 25.71], [2.62, 2.6, 25.58], [3.77, 1.13, 24.7], [3.7, 9.54, 24.67], [4.81, 2.54, 23.55], [5.04, 10.79, 23.78], [2.4, 1.28, 23.18], [2.44, 9.36, 23.08], [1.07, 2.42, 22.15], [1.2, 10.83, 22.28], [0.12, 9.3, 21.94], [5.01, 0.93, 21.19]], "relaxed_positions_A": [[5.11, 3.42, 7.45], [1.28, 2.76, 7.23], [1.28, 1.8, 8.45], [5.11, 0.92, 8.47], [0.0, 10.83, 9.79], [1.28, 2.71, 9.78], [1.28, 1.81, 11.05], [0.0, 0.9, 11.05], [0.0, 3.61, 12.32], [1.28, 2.71, 12.32], [1.28, 1.81, 13.6], [0.0, 0.9, 13.6], [0.0, 0.0, 14.88], [1.28, 2.71, 14.88], [1.28, 1.81, 16.15], [0.0, 0.9, 16.15], [5.1, 10.83, 17.44], [1.28, 2.71, 17.41], [1.28, 1.8, 18.69], [-0.0, 0.96, 18.68], [5.07, 0.1, 19.96], [1.32, 2.72, 19.95], [5.11, 7.03, 7.45], [1.28, 6.38, 7.23], [1.28, 5.41, 8.45], [5.11, 4.53, 8.47], [0.0, 3.61, 9.79], [1.28, 6.32, 9.78], [1.28, 5.42, 11.05], [0.0, 4.51, 11.05], [0.0, 7.22, 12.32], [1.28, 6.32, 12.32], [1.28, 5.42, 13.6], [0.0, 4.51, 13.6], [0.0, 3.61, 14.88], [1.28, 6.32, 14.88], [1.28, 5.42, 16.15], [0.0, 4.51, 16.15], [5.11, 3.61, 17.42], [1.27, 6.32, 17.44], [1.26, 5.36, 18.7], [-0.01, 4.5, 18.71], [5.09, 3.54, 19.99], [1.3, 6.23, 19.98], [5.11, 10.64, 7.45], [1.28, 9.99, 7.23], [1.28, 9.02, 8.45], [5.11, 8.14, 8.47], [0.0, 7.22, 9.79], [1.28, 9.93, 9.78], [1.28, 9.03, 11.05], [0.0, 8.12, 11.05], [0.0, 10.83, 12.32], [1.28, 9.93, 12.32], [1.28, 9.03, 13.6], [0.0, 8.12, 13.6], [0.0, 7.22, 14.88], [1.28, 9.93, 14.88], [1.28, 9.03, 16.15], [0.0, 8.12, 16.15], [5.1, 7.23, 17.47], [1.27, 9.91, 17.46], [1.26, 9.02, 18.83], [-0.01, 8.13, 18.85], [5.04, 6.96, 20.11], [1.33, 10.16, 19.98], [2.55, 3.42, 7.45], [3.83, 2.76, 7.23], [3.83, 1.8, 8.45], [2.55, 0.92, 8.47], [2.55, 10.83, 9.79], [3.83, 2.71, 9.78], [3.83, 1.81, 11.05], [2.55, 0.9, 11.05], [2.55, 3.61, 12.32], [3.83, 2.71, 12.32], [3.83, 1.81, 13.6], [2.55, 0.9, 13.6], [2.55, 0.0, 14.88], [3.83, 2.71, 14.88], [3.83, 1.81, 16.15], [2.55, 0.9, 16.15], [2.56, 10.81, 17.4], [3.83, 2.72, 17.39], [3.84, 1.84, 18.68], [2.57, 0.96, 18.65], [2.6, 10.77, 19.69], [3.8, 2.74, 19.92], [2.55, 7.03, 7.45], [3.83, 6.38, 7.23], [3.83, 5.41, 8.45], [2.55, 4.53, 8.47], [2.55, 3.61, 9.79], [3.83, 6.32, 9.78], [3.83, 5.42, 11.05], [2.55, 4.51, 11.05], [2.55, 7.22, 12.32], [3.83, 6.32, 12.32], [3.83, 5.42, 13.6], [2.55, 4.51, 13.6], [2.55, 3.61, 14.88], [3.83, 6.32, 14.88], [3.83, 5.42, 16.15], [2.55, 4.51, 16.15], [2.55, 3.6, 17.38], [3.82, 6.32, 17.42], [3.81, 5.37, 18.69], [2.54, 4.49, 18.66], [2.59, 3.42, 19.7], [3.74, 6.24, 19.91], [2.55, 10.64, 7.45], [3.83, 9.99, 7.23], [3.83, 9.02, 8.45], [2.55, 8.14, 8.47], [2.55, 7.22, 9.79], [3.83, 9.93, 9.78], [3.83, 9.03, 11.05], [2.55, 8.12, 11.05], [2.55, 10.83, 12.32], [3.83, 9.93, 12.32], [3.83, 9.03, 13.6], [2.55, 8.12, 13.6], [2.55, 7.22, 14.88], [3.83, 9.93, 14.88], [3.83, 9.03, 16.15], [2.55, 8.12, 16.15], [2.55, 7.22, 17.42], [3.83, 9.91, 17.44], [3.84, 9.03, 18.83], [2.54, 8.14, 18.8], [2.54, 6.97, 19.74], [3.82, 10.07, 19.96], [1.42, 6.37, 33.02], [1.66, 3.74, 32.85], [1.32, 7.69, 31.65], [1.36, 5.13, 31.57], [0.19, 3.7, 30.79], [5.22, 6.42, 30.72], [2.77, 7.76, 30.51], [2.81, 5.1, 30.4], [3.86, 3.59, 29.33], [3.8, 6.57, 29.24], [4.85, 5.07, 28.34], [4.96, 7.82, 28.23], [2.39, 3.73, 28.1], [2.3, 6.49, 27.99], [1.27, 4.97, 27.02], [1.33, 2.54, 26.89], [0.26, 6.42, 26.05], [5.27, 3.78, 25.85], [2.69, 5.05, 25.66], [2.8, 7.89, 25.58], [3.87, 6.29, 24.71], [3.81, 3.9, 24.42], [4.93, 7.8, 23.98], [5.09, 5.2, 23.59], [2.59, 6.5, 23.26], [2.39, 3.89, 22.93], [1.18, 7.82, 22.74], [1.3, 5.5, 22.09], [0.11, 4.06, 21.34], [4.97, 6.92, 21.61], [1.42, 0.96, 33.02], [1.66, 9.15, 32.85], [1.32, 2.27, 31.65], [1.36, 10.54, 31.57], [0.19, 9.11, 30.79], [5.22, 1.01, 30.72], [2.77, 2.35, 30.51], [2.81, 10.52, 30.4], [3.86, 9.01, 29.33], [3.8, 1.16, 29.24], [4.85, 10.48, 28.34], [4.96, 2.4, 28.23], [2.39, 9.14, 28.1], [2.3, 1.07, 27.99], [1.27, 10.39, 27.02], [1.33, 7.96, 26.89], [0.27, 1.04, 26.0], [5.24, 9.24, 25.94], [2.71, 10.58, 25.66], [2.81, 2.47, 25.53], [3.93, 1.0, 24.6], [3.85, 9.42, 24.58], [4.97, 2.4, 23.52], [5.18, 10.62, 23.64], [2.56, 1.16, 23.1], [2.57, 9.29, 23.09], [1.24, 2.32, 22.1], [1.38, 10.71, 22.15], [0.37, 9.11, 21.77], [5.06, 0.88, 21.24]], "largest_force_eV_per_A": 0.234}, "run_times": ["structure search with the learned potential PET-MAD and D3 (192 atoms): 661 s on 16 vCPUs (AMD EPYC).", "r²SCAN+rVV10 potentials and edges of a bulk crystal in our DFT code (2 atoms): 5 s on 16 vCPUs (AMD EPYC).", "HSE06 band edges of a bulk crystal in our DFT code (2 atoms): 6 s on 16 vCPUs (AMD EPYC).", "r²SCAN+rVV10 relaxation of a slab in our DFT code, 3 runs (60 to 192 atoms): 82 to 1,018 s each on 16 vCPUs (Intel Xeon).", "r²SCAN+rVV10 single point of a slab in our DFT code, 3 runs (60 to 192 atoms): 91 to 319 s each on 16 vCPUs (AMD EPYC, Intel Xeon)."]}